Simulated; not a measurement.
{"series": "Ga at the Σ9 (221)[1-10] symmetric tilt boundary of fcc metals", "what_changes": "the host", "about": "These values are gathered from the members' own records, and the series may have further members that aren't given here. A pair of members is compared in the methods that have both. The methods disagree on it if two put it in opposite orders, each by more than any stated margin, and it's otherwise too close to tell if one is within that margin. Signs are counted likewise. A percentage is null where the mean size is within the margin. Agreement between methods doesn't show that they're right.", "quantities": [{"quantity": "segregation energy, in eV: the guest's lowest form at the boundary less its lowest in the bulk, so negative where it's bound", "methods_and_checks": ["r²SCAN relaxations, from a learned potential's search, with the other methods as single points on those structures, scaled to their own lattices. They're at 0 K, with one guest in a small periodic cell. In our tests on 14 cases in metals, twice the area moved the lowest segregation energy by 0.04 eV on average (6% of the mean size, and at most 0.20 eV), and the change in the work of separation by 0.05 eV on average (5% of the mean size, and at most 0.39 eV). Harder searches on other potentials found a form over 0.05 eV lower, in the bulk or at the boundary, in none of 40 random cases, and on the faces in 1 of 40. This sort missed its lab check, of segregation energies in metals. Differences between guests' enthalpies in one metal were off by 0.43 eV, or 139% of their measured size. The median of three of our higher-energy boundaries stood for a polycrystal. Ours is the lowest site's energy at 0 K, while a measurement is made hot, and averages over many sites."], "members": [{"member": "Al", "r²SCAN": -0.22, "PBEsol": -0.16, "RPBE": -0.15}, {"member": "Cu", "r²SCAN": -0.1, "PBEsol": -0.11, "RPBE": -0.08}, {"member": "Ag", "r²SCAN": -0.2, "PBEsol": -0.25, "RPBE": -0.15}], "agreement": {"margin": 0.05, "all methods": {"on_each_member's_sign": {"agree": 3, "disagree": 0}, "on_each_pair's_order": {"agree": 1, "disagree": 0, "too_close_to_tell": 2}}, "PBEsol against r²SCAN": {"on_each_member's_sign": {"agree": 3, "disagree": 0}, "on_each_pair's_order": {"agree": 1, "disagree": 0, "too_close_to_tell": 2}, "mean_difference": 0.0, "mean_absolute_difference_as_percent_of_the_mean_size": 23.1, "mean_absolute_difference_in_changes_between_members_as_percent_of_their_mean_size": 91.7}, "RPBE against r²SCAN": {"on_each_member's_sign": {"agree": 3, "disagree": 0}, "on_each_pair's_order": {"agree": 2, "disagree": 0, "too_close_to_tell": 1}, "mean_difference": 0.0467, "mean_absolute_difference_as_percent_of_the_mean_size": 26.9, "mean_absolute_difference_in_changes_between_members_as_percent_of_their_mean_size": 41.7}}}, {"quantity": "change in the ideal work of separation, in eV for each guest, when the boundary is parted into two free faces, with the guest in its lowest form on or just under either face", "methods_and_checks": ["r²SCAN relaxations, from a learned potential's search, with the other methods as single points on those structures, scaled to their own lattices. They're at 0 K, with one guest in a small periodic cell. In our tests on 14 cases in metals, twice the area moved the lowest segregation energy by 0.04 eV on average (6% of the mean size, and at most 0.20 eV), and the change in the work of separation by 0.05 eV on average (5% of the mean size, and at most 0.39 eV). Harder searches on other potentials found a form over 0.05 eV lower, in the bulk or at the boundary, in none of 40 random cases, and on the faces in 1 of 40. This sort passed its lab check, of the sign of a guest's effect on cohesion in metals. Most of those measurements are loose, and the size of the change is unchecked."], "members": [{"member": "Al", "r²SCAN": -0.2, "PBEsol": -0.19, "RPBE": -0.28}, {"member": "Cu", "r²SCAN": -0.37, "PBEsol": -0.36, "RPBE": -0.27}, {"member": "Ag", "r²SCAN": 0.02, "PBEsol": 0.05, "RPBE": 0.09}], "agreement": {"margin": 0.05, "all methods": {"on_each_member's_sign": {"agree": 2, "disagree": 0, "too_close_to_tell": 1}, "on_each_pair's_order": {"agree": 2, "disagree": 0, "too_close_to_tell": 1}}, "PBEsol against r²SCAN": {"on_each_member's_sign": {"agree": 2, "disagree": 0, "too_close_to_tell": 1}, "on_each_pair's_order": {"agree": 3, "disagree": 0}, "mean_difference": 0.0167, "mean_absolute_difference_as_percent_of_the_mean_size": 8.5, "mean_absolute_difference_in_changes_between_members_as_percent_of_their_mean_size": 5.1}, "RPBE against r²SCAN": {"on_each_member's_sign": {"agree": 2, "disagree": 0, "too_close_to_tell": 1}, "on_each_pair's_order": {"agree": 2, "disagree": 0, "too_close_to_tell": 1}, "mean_difference": 0.03, "mean_absolute_difference_as_percent_of_the_mean_size": 42.4, "mean_absolute_difference_in_changes_between_members_as_percent_of_their_mean_size": 46.2}}}]}